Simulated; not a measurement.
{"property": "how strain changes a point defect's energies", "host": "zinc-blende BN", "formula": "BN", "defect": "O on a site of N paired with Si on a site of B", "symbol": "O_N–Si_B", "method": "Plane-wave PAW DFT, in a supercell of 256 sites with one k-point away from Γ, Gaussian smearing of 0.01 eV and no symmetry, at 0 K and without vibrations, dispersion or spin–orbit coupling. Each charge starts from its own lowest site, structure and spin, which a search of many sites, rebonded shapes and random moves had found in r²SCAN and HSE06, without strain and with an older build. HSE06 relaxed the atoms to 0.005 eV/Å without strain, and to 0.01 at each strain of the series. DD-r²SCAN and r²SCAN each moved the atoms again, without strain. Each method has its own lattice and elastic constants, and its cutoff's middle is 510 eV in HSE06, 570 eV in DD-r²SCAN and 570 eV in r²SCAN. DD-r²SCAN is a dielectric-dependent global hybrid on r²SCAN, whose 22.4% of exact exchange is the inverse of r²SCAN's optical permittivity. G₀W₀ gives only the slope of the host's gap, on r²SCAN's orbitals and lattice and among 6×6×6 k-points. Each relaxed cell was searched for lower electronic states. A strained one starts from the unstrained structure and magnetic order, so another form may come lower under strain. Dipoles come from the stress less the perfect supercell's, averaged over the defect's own symmetry. Charged formation energies have Kumagai and Oba's correction, with r²SCAN's static permittivity and its slope in the strain. Their dipoles take the band edge's own slope, in place of the program's estimated offset.", "known_error": "Against measurements, and as a share of their mean size, HSE06 missed the volumes of 12 dopants in Si, Ge, GaAs and diamond by 20% on average, the pressure shifts of 16 levels in Si, Ge, GaAs and InP by 19%, and the traceless dipoles of 6 defects in Si and diamond by 26%, with every clear sign right. Most of those levels' shifts are largely the band's own. No other host was checked, and so no oxide or nitride.", "definitions": "Strain and stress are positive in tension. The conventional cell's a lies along x and its b in the plane of x and y, and tensors are listed as xx, yy, zz, yz, xz and xy. The elastic dipole is minus the formation energy's slope in the strain, with the atoms' chemical potentials fixed. The relaxation volume is that energy's slope in the pressure, where 1 Å³ is 6.24 meV/GPa. It's the crystal's change of volume at a fixed number of sites. An atom's listed neighbours are only its nearest, and may leave out bonds that are over about a tenth longer. A charged defect's values depend on where its electrons go, and have the Fermi level tied to the valence band's top unless they name the conduction band. Where a strain splits either edge, dipoles and slopes take its mean, while the series takes the highest valence state and the lowest conduction one. Under biaxial strain the crystal is a film on the named plane with a free face, and under uniaxial stress a bar along the named direction with free sides, both by linear elasticity. Slopes are for the printed orientation under each equivalent plane or direction. The series takes at each sign the one that lowers the energy most, as if the defect could turn. Each charge is oriented and turned by itself, so the difference of two charges' printed slopes needn't be a level's.", "notes": ["At the charge +2: In the search this pair lay above its separated parts at every Fermi level, so it isn't bound, and would last only while they can't move."], "host_crystal": {"space_group": "F-43m", "a_b_c_Å": {"HSE06": [3.596, 3.596, 3.596], "DD-r²SCAN": [3.592, 3.592, 3.592], "r²SCAN": [3.61, 3.61, 3.61]}, "volume_per_atom_Å3": {"HSE06": 5.81, "DD-r²SCAN": 5.79, "r²SCAN": 5.88}, "bulk_modulus_GPa": {"HSE06": 404, "DD-r²SCAN": 411, "r²SCAN": 390}, "elastic_constants_in_HSE06_GPa": {"C11": 841, "C12": 186, "C44": 482}, "band_gap_eV": {"HSE06": 5.8, "DD-r²SCAN": 6.7, "r²SCAN": 5.0}, "gap_under_pressure_meV_per_GPa": {"HSE06": 3.3, "DD-r²SCAN": 3.8, "r²SCAN": 3.3, "G₀W₀": 5.0}, "dipole_to_add_per_unit_charge_for_the_conduction_band_in_HSE06_eV": [1.3, 1.3, 1.3, 0.0, 0.0, 0.0]}, "states": [{"charge": 2, "net_spin_μB": 0, "structure_in_HSE06": {"point_group_within_0.04_Å": "3m", "in_words": "One Si has 3 N at 1.67 Å and 1 O at 1.67 Å, and lies on a site of B, which in the perfect crystal has 4 neighbours at a mean 1.56 Å. One O has 1 Si at 1.67 Å and 3 B at 1.68 Å, and lies on a site of N, which in the perfect crystal has 4 neighbours at a mean 1.56 Å.", "nearest_atoms_Å": ["O 0.48 0.48 -0.48", "Si -0.48 -0.48 0.48", "N -1.43 0.51 1.43", "N 0.51 -1.43 1.43", "N -1.43 -1.43 -0.51", "B 1.43 1.43 0.54", "B 1.43 -0.54 -1.43", "B -0.54 1.43 -1.43"]}, "Bader_charges_and_volumes_in_HSE06": "Si +3.22 e and 2.7 Å³; O -1.61 e and 9.3 Å³; the perfect host's B +2.24 e and 1.5 Å³; the perfect host's N -2.24 e and 10.1 Å³", "elastic_dipole_eV": {"HSE06": [19.4, 19.4, 19.4, 1.4, 1.4, -1.4], "DD-r²SCAN": [19.5, 19.5, 19.5, 1.5, 1.5, -1.5], "r²SCAN": [19.4, 19.4, 19.4, 1.5, 1.5, -1.5]}, "relaxation_volume_Å3": {"HSE06": 7.7, "DD-r²SCAN": 7.6, "r²SCAN": 7.9}, "relaxation_volume_with_the_Fermi_level_at_the_conduction_band_Å3": {"HSE06": 8.8, "DD-r²SCAN": 8.8, "r²SCAN": 9.0}, "slopes_of_the_formation_energy": {"meV_per_%_of_biaxial_strain": {"(0 0 1), (0 1 0), (1 0 0)": {"HSE06": -303, "DD-r²SCAN": -306, "r²SCAN": -305}}, "meV_per_%_of_strain_under_uniaxial_stress": {"[1 1 0], [1 0 -1], [0 1 -1]": {"HSE06": -139, "DD-r²SCAN": -140, "r²SCAN": -139}, "[1 -1 0], [0 1 1], [1 0 1]": {"HSE06": -167, "DD-r²SCAN": -169, "r²SCAN": -168}}}}, {"charge": 0, "net_spin_μB": 0, "structure_in_HSE06": {"point_group_within_0.04_Å": "m", "in_words": "One O has 2 B at 1.43 Å and 1 Si at 1.67 Å, and lies 0.60 Å from a site of N, which in the perfect crystal has 4 neighbours at a mean 1.56 Å. One Si has 1 O at 1.67 Å, 2 N at 1.73 Å, 1 N at 1.90 Å and 1 B at 2.06 Å, and lies 0.40 Å from a site of B, which in the perfect crystal has 4 neighbours at a mean 1.56 Å.", "nearest_atoms_Å": ["O -0.26 -0.75 -0.26", "Si 0.26 0.75 0.26", "B -1.28 -1.27 0.60", "B 0.60 -1.27 -1.28", "N 1.51 1.71 -0.44", "N -0.44 1.71 1.51", "N 1.43 -0.20 1.43", "B -1.18 1.01 -1.18"]}, "Bader_charges_and_volumes_in_HSE06": "O -1.71 e and 8.4 Å³; Si +3.02 e and 3.2 Å³", "elastic_dipole_eV": {"HSE06": [14.4, 39.0, 14.4, -7.4, -7.0, -7.4], "DD-r²SCAN": [14.6, 39.8, 14.6, -7.7, -7.2, -7.7], "r²SCAN": [14.2, 38.8, 14.2, -7.2, -6.9, -7.2]}, "relaxation_volume_Å3": {"HSE06": 9.0, "DD-r²SCAN": 9.0, "r²SCAN": 9.2}, "slopes_of_the_formation_energy": {"meV_per_%_of_biaxial_strain": {"(0 0 1), (1 0 0)": {"HSE06": -471, "DD-r²SCAN": -481, "r²SCAN": -470}, "(0 1 0)": {"HSE06": -117, "DD-r²SCAN": -120, "r²SCAN": -121}}, "meV_per_%_of_strain_under_uniaxial_stress": {"[1 1 0], [0 1 1]": {"HSE06": -164, "DD-r²SCAN": -167, "r²SCAN": -165}, "[1 -1 0], [0 1 -1]": {"HSE06": -311, "DD-r²SCAN": -318, "r²SCAN": -308}, "[1 0 -1]": {"HSE06": -129, "DD-r²SCAN": -131, "r²SCAN": -130}, "[1 0 1]": {"HSE06": 11, "DD-r²SCAN": 11, "r²SCAN": 8}}}}], "levels": [{"transition": "(+2/0)", "above_the_valence_band_eV": {"HSE06": 3.95, "DD-r²SCAN": 4.44, "r²SCAN": 3.39}, "growth_of_its_distance_from_the_valence_band_meV_per_GPa": {"HSE06": 4, "DD-r²SCAN": 4, "r²SCAN": 4}, "growth_of_its_distance_from_the_conduction_band_meV_per_GPa": {"HSE06": -1, "DD-r²SCAN": 0, "r²SCAN": -1}}], "agreement_of_the_methods": "Each of the defect's volumes and slopes has 3 methods. Of the 13 that aren't close to zero, they agree on every sign, and their range is a median 3% of the largest size. They agree on the order of the charges' volumes.", "series_in_HSE06": {"hydrostatic_pressure": {"volume_change_%": [-1.5, 0.0, 1.5], "pressure_GPa": [6.24, 0.0, -5.89], "band_gap_eV": [5.824, 5.805, 5.784], "charge_+2": {"change_in_formation_energy_meV": [297, 0, -290], "the_same_at_the_conduction_band_meV": [336, 0, -331], "mean_distance_from_Si_to_its_3_nearest_N_Å": [1.658, 1.665, 1.671], "mean_distance_from_O_to_its_1_nearest_Si_Å": [1.67, 1.674, 1.678]}, "charge_0": {"change_in_formation_energy_meV": [343, 0, -336], "mean_distance_from_O_to_its_2_nearest_B_Å": [1.423, 1.429, 1.434], "mean_distance_from_Si_to_its_1_nearest_O_Å": [1.667, 1.674, 1.681]}, "(+2/0)_above_the_valence_band_eV": [3.973, 3.95, 3.927]}, "biaxial_strain_on_(0 0 1)_unless_another_is_named": {"strain_%": [-2.0, -1.0, 0.0, 1.0, 2.0], "stress_GPa": [-20.32, -9.8, 0.0, 9.12, 17.6], "volume_change_per_unit_strain": 1.56, "band_gap_eV": [5.566, 5.687, 5.805, 5.522, 5.257], "rise_of_the_valence_top_beyond_its_mean_slope_meV": [110, 52, 0, 95, 186], "what_spin–orbit_coupling_would_add_to_that_rise_meV": [-1, -1, 0, -8, -7], "charge_+2": {"change_in_formation_energy_meV": [819, 406, 0, -116, -247], "the_same_at_the_conduction_band_meV": [342, 171, 0, -681, -1342], "mean_distance_from_Si_to_its_3_nearest_N_Å": [1.651, 1.658, 1.665, 1.672, 1.679], "mean_distance_from_O_to_its_1_nearest_Si_Å": [1.665, 1.669, 1.674, 1.679, 1.683]}, "charge_0": {"plane": ["(0 1 0)", "(0 1 0)", null, "(0 0 1)", "(0 0 1)"], "change_in_formation_energy_meV": [214, 112, 0, -466, -921], "mean_distance_from_O_to_its_2_nearest_B_Å": [1.408, 1.418, 1.429, 1.432, 1.436], "mean_distance_from_Si_to_its_1_nearest_O_Å": [1.669, 1.672, 1.674, 1.684, 1.694]}, "(+2/0)_above_the_valence_band_eV": [3.647, 3.803, 3.95, 3.776, 3.613]}, "uniaxial_stress_along_[1 1 0]_unless_another_is_named": {"strain_%": [-1.0, 0.0, 1.0], "stress_GPa": [-9.84, 0.0, 9.25], "volume_change_per_unit_strain": 0.79, "band_gap_eV": [5.718, 5.805, 5.655], "rise_of_the_valence_top_beyond_its_mean_slope_meV": [53, 0, 47], "what_spin–orbit_coupling_would_add_to_that_rise_meV": [-7, 0, -7], "charge_+2": {"direction": ["[1 1 0]", null, "[1 -1 0]"], "change_in_formation_energy_meV": [245, 0, -76], "the_same_at_the_conduction_band_meV": [72, 0, -375], "mean_distance_from_Si_to_its_3_nearest_N_Å": [1.662, 1.665, 1.669], "mean_distance_from_O_to_its_1_nearest_Si_Å": [1.669, 1.674, 1.673]}, "charge_0": {"direction": ["[1 0 1]", null, "[1 -1 0]"], "change_in_formation_energy_meV": [-14, 0, -312], "mean_distance_from_O_to_its_2_nearest_B_Å": [1.427, 1.429, 1.431], "mean_distance_from_Si_to_its_1_nearest_O_Å": [1.674, 1.674, 1.672]}, "(+2/0)_above_the_valence_band_eV": [3.82, 3.95, 3.832]}}, "run_times": ["HSE06 relaxation and search for lower states of the perfect supercell, in the DFT code (256 atoms): 29 s on one H200.", "HSE06 relaxation and search for lower states, in the DFT code, 2 runs (256 atoms): 32 to 37 s each on one H100.", "HSE06 relaxations and searches for lower states under strain of the perfect supercell, in the DFT code, 2 runs (256 atoms): 44 to 54 s each on one H100.", "HSE06 relaxations and searches for lower states under strain of the perfect supercell, in the DFT code, 4 runs (256 atoms): 42 to 103 s each on one H200.", "HSE06 relaxations and searches for lower states under strain, in the DFT code, 2 runs (256 atoms): 201 to 216 s each on one H100.", "DD-r²SCAN relaxation and search for lower states of the perfect supercell, in the DFT code (256 atoms): 29 s on one H200.", "DD-r²SCAN relaxation and search for lower states, in the DFT code, 2 runs (256 atoms): 33 to 36 s each on one H100.", "r²SCAN relaxation and search for lower states of the perfect supercell, in the DFT code (256 atoms): 100 s on 8 vCPUs (AMD EPYC).", "r²SCAN relaxation and search for lower states, in the DFT code, 2 runs (256 atoms): 169 to 191 s each on 8 vCPUs (AMD EPYC 9755)."]}